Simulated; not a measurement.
{"material": "C2/m Ni₃Sn₄(001) on P-4m2 InGaSb₂(001) [zincblende (100)]", "family": "metals on semiconductors and insulators", "design": {"substrate": "InGaSb2", "film": "Ni3Sn4", "fit": 1}, "method": "One abrupt interface between two stoichiometric slabs in vacuum, at 0 K, with the film strained to the substrate. Indices are on the axes of each space group's standard setting. Each crystal was relaxed beforehand in r²SCAN+rVV10 in VASP. The learned potential PET-MAD ranked its faces and endings, and with D3 chose the arrangement, and but for magnetic metals and some other magnets set the film's thinning and inner displacements and each slab's far face, which DFT holds as they are. r²SCAN+rVV10 in our DFT code (PAW, 480 eV, dipole correction) relaxed up to 6 Å on each side of the interface, and the same atoms of each slab alone, for up to three pairs of endings. The values are those of the pair with the highest work of separation less the cost of its two cuts, which is the potential's less what the bare slabs gain in DFT. Band edges are those of the unstrained bulk crystals in HSE06, plus any spin–orbit shift from r²SCAN in VASP, lined up by the atoms' potentials in each slab's middle, and followed to the interface along any field there.", "check_against_measurements": {"summary": "The barriers were compared with published measurements on 249 pairs, whatever face was measured and with a pair's two barriers related by its measured gap, and were 0.45 eV off for electrons and 0.53 for holes (root mean square), with the largest misses on wide gaps. Their differences between two substrates under one metal beat predicting none, though for electrons only narrowly without the gaps of over 5 eV, but those between two metals on one substrate didn't: they were 0.44 eV off against 0.38, though 70% of those measured at 0.2 eV or more had the right sign. The works were compared with those of 62 pairs, mostly from liquid drops on ceramics or glass and then raised by 28% (the median by which the solid metals' calculated surface energies exceed their liquids' measured surface tensions), and were 0.76 J/m² too high on average, most of all on nitrides, SiC and diamond, and their differences were worse than predicting none (1.04 against 0.54 J/m²). The dipole is unchecked. Where two metals' barriers were calculated to differ by 0.65 eV or more, the measured difference was typically a third of that, so a ranking of metals is the calculation's, and may not hold in real contacts. The 25 electron barriers that were calculated at 0.6 eV or less, with 1.5 eV or more for holes, were 0.5 eV too low on average. About a fifth of the library was added after this comparison: most of its magnets, ordered alloys and semimetals, every crystal of over 24 atoms, and those with Pr, Nd or a noble gas. Eleven electron barriers with those metals, seven of them Cr's, were then 0.77 eV off, or 0.43 without Cr on BN, which was 2.2 eV too low. Three more were stopped unfinished.", "properties": {"electron barrier": {"bar": "missed, with an error in a change of substrate of 0.63 eV, against a bar of 0.40 and 1.31 for predicting no change", "least_change_taken_as_resolved": "0.65 eV"}, "hole barrier": {"bar": "missed, with an error in a change of substrate of 0.80 eV, against a bar of 0.40 and 1.71 for predicting no change", "least_change_taken_as_resolved": "0.8 eV"}}, "failed": {"a barrier's change between two metals on one substrate": "an error of 0.44 eV, against a bar of 0.40 and 0.38 for predicting no change", "work of separation": "an error in a change of 1.04 J/m², against a bar of 0.45 and 0.54 for predicting no change"}}, "warnings": ["Under this face, InGaSb₂'s ordered cell has planes with unlike shares of In and Ga, where a random alloy's are alike. So its bare levels and the values belong to this ordering and ending, and needn't be the alloy's.", "InGaSb₂ is a small ordered cell, which stands for a crystal whose mixed atoms are usually disordered. Its gap and band edges may differ from a random one's by a few tenths of an eV.", "Nothing tests how far the two crystals would react in time, or whether this interface could be grown. Other faces, endings or oxygen contents can give very different values."], "caution": "Some of these results are doubtful; see the notes after them.", "substrate": {"formula": "InGaSb2", "space_group": "P-4m2", "lattice_lengths_A": [4.445, 4.445, 6.388], "face": "(001)", "cells_in_the_ending": 2, "outer_planes_before_relaxing": "Ga, Sb₂ at 1.5 Å", "on_the_relaxed_bare_face": "each element's outermost atom lies at a depth of 0.0 Å for Sb, 0.0 Å for Ga and 1.8 Å for In", "hse06_gap_eV": 0.11, "r2scan_rvv10_gap_without_spin_orbit_coupling_eV": 0.06, "spin_orbit_coupling_included": true, "bare_ionisation_energy_eV": 4.36, "bare_electron_affinity_eV": 4.25}, "film": {"formula": "Ni3Sn4", "space_group": "C2/m", "lattice_lengths_A": [12.135, 4.041, 5.201], "face": "(001)", "cells_in_the_ending": 1, "outer_planes_before_relaxing": "NiSn, Sn at 0.7 Å, Ni at 1.7 Å, Sn at 2.6 Å", "on_the_relaxed_bare_face": "each element's outermost atom lies at a depth of 0.0 Å for Sn and 0.1 Å for Ni", "note": "The lattice lengths are the unstrained crystal's, and the bare levels the strained film's.", "bare_work_function_eV": 4.41}, "fit": "3 cells of Ni₃Sn₄(001) on 4 of InGaSb₂(001), with [130] along [010], in 79.0 Å² and 127 atoms; the film is strained by +3.7% and +3.6% in the plane and −2.6% along its normal", "values": {"electron_barrier_eV": 0.13, "hole_barrier_eV": -0.02, "work_of_separation_J_per_m2": 1.2, "shortest_distance_across_A": 2.34, "interface_dipole_eV": 0.03}, "standard_errors": {"work_of_separation_J_per_m2": 0.01, "electron_barrier_eV": 0.2, "hole_barrier_eV": 0.2, "interface_dipole_eV": 0.23, "shortest_distance_across_A": 0.1}, "definitions": {"electron_barrier_eV": "The substrate's conduction edge less the Fermi level.", "hole_barrier_eV": "The Fermi level less the substrate's valence edge.", "work_of_separation_J_per_m2": "The energy to part the interface into two relaxed slabs, with the film still strained.", "shortest_distance_across_A": "The shortest distance between an atom of the substrate and one of the film.", "interface_dipole_eV": "How far joining raises the film's levels against the substrate's, from where a common vacuum level puts them.", "standard_errors": "Rough allowances for tied endings, a field in a slab, charge in r²SCAN's bands or a semimetal's gap on the k-mesh. They aren't statistical, and leave out the method's own error."}, "search": ["the learned potential PET-MAD, with D3's dispersion, relaxed 32 placings of 2 pairs of endings, and has a work of separation of 1.28 J/m² for this one", "InGaSb₂(001) is made neutral by a partly filled outer plane, and ends, before relaxing and in 2 cells of its face, in Ga, Sb₂ at 1.5 Å", "Ni₃Sn₄ ends, before relaxing and in one cell of its face, in NiSn, Sn at 0.7 Å, Ni at 1.7 Å, Sn at 2.6 Å", "InGaSb₂'s indices are on its ordered cell's axes, and its (001) is the (100) face of its parent zincblende"], "other_endings": ["in the same DFT with InGaSb₂ ending in In, Sb₂ at 1.7 Å, which ranks 0.02 J/m² behind: electron barrier 0.11 eV, hole barrier 0.00 eV, dipole +0.24 eV and work of separation 1.22 J/m², with a bare ionisation energy of 4.17 eV for InGaSb₂ and Ni–In nearest across (its joined cell's furthest atom, of In, moved 1.17 Å; less sure, for charge in r²SCAN's own bands and a rearranged bare slab)", "another pair of endings ties with the first, in this ranking or in the potential's alone, so its values could have come first"], "bonding": "shortest distance across 2.34 Å (Ni–Ga, the film's atom first); contacts within 1.17 times their covalent radii and 0.7 Å of both atoms' shortest: Ni–Ga 2.5 per nm² at 2.34–2.58 Å, Ni–Sb 2.5 per nm² at 2.55–2.63 Å, Sn–Ga 3.8 per nm² at 2.71–2.79 Å, Sn–Sb 2.5 per nm² at 2.94–3.05 Å", "structure": {"cell_A": [[0.0, 8.889, 0.0], [-8.889, 0.0, 0.0], [0.0, 0.0, 51.2]], "symbols": "Ga Sb Sb In In Sb Sb Ga Ga Sb Sb In In Sb Sb Ga Ga Sb Sb In In Sb Sb Ga Ga Sb Sb In In Sb Sb Ga Ga Sb Sb In In Sb Sb Ga Ga Sb Sb In In Sb Sb Ga Ga Sb Sb In In Sb Sb Ga Ga Sb Sb In In Sb Sb Ga Ni Sn Sn Ni Sn Sn Ni Ni Sn Sn Ni Sn Sn Ni Ni Sn Sn Ni Sn Sn Ni Ni Sn Sn Ni Sn Sn Ni Ni Sn Sn Ni Sn Sn Ni Ni Sn Sn Ni Sn Sn Ni Ni Sn Sn Ni Sn Sn Ni Ni Sn Sn Ni Sn Sn Ni Ni Sn Sn Ni Sn Sn Ni", "substrate_atoms": 64, "positions_from_the_learned_potential_A": [[-2.22, 6.67, 6.63], [-6.67, 4.73, 6.65], [-2.22, 4.17, 6.64], [-8.89, 0.0, 8.43], [-0.0, 4.45, 8.43], [-0.0, 6.67, 10.16], [-8.88, 2.23, 10.16], [-2.22, 6.67, 11.63], [-2.22, 2.22, 11.63], [-6.67, 4.44, 13.12], [-2.22, 4.44, 13.12], [0.0, 0.0, 14.82], [0.0, 4.44, 14.82], [0.0, 6.67, 16.53], [0.0, 2.22, 16.53], [-2.22, 6.67, 18.02], [-2.22, 2.22, 18.02], [-6.67, 4.44, 19.51], [-2.22, 4.44, 19.51], [0.0, 0.0, 21.21], [0.0, 4.44, 21.21], [0.0, 6.67, 22.92], [0.0, 2.22, 22.92], [-2.22, 6.67, 24.41], [-2.22, 2.22, 24.41], [-6.74, 4.46, 25.9], [-2.23, 4.42, 25.94], [-8.86, 8.85, 27.55], [-0.02, 4.38, 27.73], [-0.18, 6.72, 29.32], [-8.49, 2.03, 29.4], [-2.04, 3.0, 30.06], [-6.67, 2.22, 6.63], [-2.22, 0.28, 6.65], [-6.66, 8.61, 6.64], [-4.44, 4.45, 8.43], [-4.44, 0.0, 8.43], [-4.45, 2.23, 10.16], [-4.44, 6.67, 10.16], [-6.67, 2.22, 11.63], [-6.67, 6.67, 11.63], [-2.22, 0.0, 13.12], [-6.67, 0.0, 13.12], [-4.44, 4.44, 14.82], [-4.44, 0.0, 14.82], [-4.44, 2.22, 16.53], [-4.44, 6.67, 16.53], [-6.67, 2.22, 18.02], [-6.67, 6.67, 18.02], [-2.22, 0.0, 19.51], [-6.67, 0.0, 19.51], [-4.44, 4.44, 21.21], [-4.44, 0.0, 21.21], [-4.44, 2.22, 22.92], [-4.44, 6.67, 22.92], [-6.67, 2.22, 24.41], [-6.67, 6.67, 24.41], [-2.19, 0.01, 25.86], [-6.65, 8.89, 25.85], [-4.52, 4.54, 27.59], [-4.42, 0.09, 27.53], [-4.43, 2.27, 29.27], [-4.31, 6.79, 29.28], [-6.69, 6.06, 30.43], [-6.6, 2.57, 44.53], [-0.28, 2.96, 44.57], [-1.0, 8.17, 44.16], [-8.19, 0.98, 43.17], [-6.44, 2.73, 42.12], [-1.14, 2.1, 41.64], [-0.85, 8.33, 41.47], [-2.63, 0.62, 39.88], [-8.31, 3.83, 39.76], [-0.0, 0.28, 39.16], [-7.18, 1.97, 38.23], [-2.51, 0.7, 37.3], [-0.14, 3.07, 36.69], [-8.78, 0.36, 36.58], [-1.66, 1.55, 35.02], [-1.41, 7.78, 34.82], [-7.9, 1.29, 34.34], [-6.13, 2.93, 33.35], [-1.5, 1.64, 32.44], [-7.97, 4.11, 31.86], [-7.82, 1.51, 31.84], [-0.68, 5.53, 44.53], [-3.24, 5.93, 44.57], [-3.96, 2.25, 44.16], [-2.27, 3.94, 43.17], [-0.52, 5.69, 42.12], [-4.1, 5.07, 41.64], [-3.81, 2.4, 41.47], [-5.59, 3.59, 39.88], [-2.38, 6.8, 39.76], [-2.97, 3.24, 39.16], [-1.26, 4.93, 38.23], [-5.48, 3.66, 37.3], [-3.1, 6.03, 36.69], [-2.85, 3.32, 36.58], [-4.61, 4.51, 35.01], [-4.31, 1.79, 34.8], [-1.97, 4.19, 34.38], [-0.29, 5.94, 33.39], [-4.41, 4.57, 32.36], [-2.16, 6.88, 31.65], [-1.78, 4.34, 31.94], [-3.64, 8.49, 44.53], [-6.21, 0.0, 44.57], [-6.92, 5.21, 44.16], [-5.23, 6.9, 43.17], [-3.48, 8.65, 42.12], [-7.07, 8.03, 41.64], [-6.77, 5.36, 41.47], [-8.56, 6.55, 39.88], [-5.34, 0.87, 39.76], [-5.93, 6.2, 39.16], [-4.22, 7.89, 38.23], [-8.44, 6.63, 37.3], [-6.06, 0.11, 36.69], [-5.81, 6.28, 36.58], [-7.58, 7.5, 35.0], [-7.28, 4.82, 34.84], [-4.98, 7.12, 34.23], [-3.24, 8.8, 33.16], [-7.6, 7.8, 32.4], [-5.23, 1.02, 31.78], [-4.96, 7.22, 31.72]], "relaxed_positions_A": [[-2.22, 6.67, 6.63], [-6.67, 4.73, 6.65], [-2.22, 4.17, 6.64], [-8.89, 0.0, 8.43], [0.0, 4.45, 8.43], [-0.0, 6.67, 10.16], [-8.88, 2.23, 10.16], [-2.22, 6.67, 11.63], [-2.22, 2.22, 11.63], [-6.67, 4.44, 13.12], [-2.22, 4.44, 13.12], [0.0, 0.0, 14.82], [0.0, 4.44, 14.82], [0.0, 6.67, 16.53], [0.0, 2.22, 16.53], [-2.22, 6.67, 18.02], [-2.22, 2.22, 18.02], [-6.67, 4.44, 19.51], [-2.22, 4.44, 19.51], [0.0, 0.0, 21.21], [0.0, 4.44, 21.21], [0.0, 6.67, 22.92], [0.0, 2.22, 22.92], [-2.22, 6.67, 24.41], [-2.22, 2.22, 24.41], [-6.74, 4.46, 25.91], [-2.21, 4.42, 25.94], [-8.88, 8.89, 27.54], [-0.01, 4.41, 27.76], [-0.26, 6.77, 29.33], [-8.57, 2.06, 29.44], [-2.13, 2.93, 30.15], [-6.67, 2.22, 6.63], [-2.22, 0.28, 6.65], [-6.66, 8.61, 6.64], [-4.44, 4.45, 8.43], [-4.44, 0.0, 8.43], [-4.45, 2.23, 10.16], [-4.44, 6.67, 10.16], [-6.67, 2.22, 11.63], [-6.67, 6.67, 11.63], [-2.22, 0.0, 13.12], [-6.67, 0.0, 13.12], [-4.44, 4.44, 14.82], [-4.44, 0.0, 14.82], [-4.44, 2.22, 16.53], [-4.44, 6.67, 16.53], [-6.67, 2.22, 18.02], [-6.67, 6.67, 18.02], [-2.22, 0.0, 19.51], [-6.67, 0.0, 19.51], [-4.44, 4.44, 21.21], [-4.44, 0.0, 21.21], [-4.44, 2.22, 22.92], [-4.44, 6.67, 22.92], [-6.67, 2.22, 24.41], [-6.67, 6.67, 24.41], [-2.22, 0.01, 25.86], [-6.66, 8.89, 25.85], [-4.5, 4.52, 27.58], [-4.44, 0.08, 27.53], [-4.51, 2.25, 29.27], [-4.4, 6.77, 29.26], [-6.73, 6.1, 30.45], [-6.55, 2.55, 44.59], [-0.22, 2.95, 44.62], [-0.94, 8.16, 44.22], [-8.14, 0.96, 43.23], [-6.39, 2.71, 42.18], [-1.08, 2.09, 41.69], [-0.79, 8.31, 41.53], [-2.58, 0.61, 39.94], [-8.25, 3.82, 39.82], [0.05, 0.26, 39.21], [-7.13, 1.95, 38.29], [-2.46, 0.69, 37.36], [-0.08, 3.06, 36.75], [-8.72, 0.34, 36.64], [-1.63, 1.5, 35.07], [-1.37, 7.75, 34.88], [-7.84, 1.27, 34.39], [-6.09, 2.93, 33.39], [-1.47, 1.6, 32.5], [-7.88, 4.11, 31.88], [-7.79, 1.5, 31.88], [-0.62, 5.52, 44.59], [-3.19, 5.91, 44.62], [-3.9, 2.23, 44.22], [-2.21, 3.93, 43.23], [-0.46, 5.68, 42.18], [-4.05, 5.05, 41.69], [-3.75, 2.39, 41.53], [-5.54, 3.57, 39.94], [-2.32, 6.78, 39.82], [-2.91, 3.23, 39.21], [-1.2, 4.92, 38.29], [-5.42, 3.65, 37.36], [-3.04, 6.02, 36.75], [-2.79, 3.3, 36.64], [-4.59, 4.48, 35.05], [-4.28, 1.78, 34.86], [-1.93, 4.18, 34.43], [-0.26, 5.91, 33.42], [-4.36, 4.55, 32.42], [-2.12, 6.87, 31.75], [-1.72, 4.31, 31.98], [-3.58, 8.48, 44.59], [-6.15, -0.01, 44.62], [-6.87, 5.2, 44.22], [-5.17, 6.89, 43.23], [-3.43, 8.64, 42.18], [-7.01, 8.02, 41.69], [-6.72, 5.35, 41.53], [-8.5, 6.54, 39.94], [-5.29, 0.86, 39.82], [-5.87, 6.19, 39.21], [-4.17, 7.88, 38.29], [-8.38, 6.61, 37.36], [-6.01, 0.09, 36.75], [-5.76, 6.27, 36.64], [-7.55, 7.46, 35.04], [-7.27, 4.78, 34.88], [-4.96, 7.1, 34.28], [-3.23, 8.79, 33.24], [-7.57, 7.78, 32.45], [-5.21, 1.0, 31.84], [-4.79, 7.2, 31.74]], "largest_force_eV_per_A": 0.016}, "notes_on_the_results": {"known_limit": "Against measurements of liquid metals on crystals with a gap, this method's works of separation did worse than predicting no change. They are those of ideal, clean faces, and can be many times the measured ones, above all on diamond, SiC and nitrides. ", "warnings": ["InGaSb₂'s bare levels, and so the dipole, are those of its partly filled plane, and may be far from a real surface's. So may the line-up, where the crystals hardly bond.", "r²SCAN inverts InGaSb₂'s bands, at least with spin–orbit coupling, so its shifts are those of its p and s levels at Γ, which were told apart once beforehand. Its edges are less sure for that.", "The Fermi level has reached r²SCAN's own conduction band, whose carriers hold it back, so the barriers are less sure. The edges are read just behind the relaxed atoms.", "A negative barrier's size isn't reliable, since the edges were corrected after the charge had settled, and the k-mesh misses the band's extremum. It means that there is little or no barrier, and that the other is about the gap.", "Alone, the slab of InGaSb₂ has rearranged, moving an atom of Ga by 1.4 Å. Its bare levels are that slab's, and the work is measured against it."]}, "run_times": ["structure search with the learned potential PET-MAD and D3 (127 atoms): 267 s on 16 vCPUs (AMD EPYC).", "r²SCAN+rVV10 potentials and edges of a bulk crystal in our DFT code (4 atoms): 4 s on 16 vCPUs (AMD EPYC).", "HSE06 band edges of a bulk crystal in our DFT code (4 atoms): 6 s on 16 vCPUs (AMD EPYC).", "r²SCAN+rVV10 relaxation of a slab in our DFT code, 5 runs (63 to 127 atoms): 47 to 368 s each on 16 vCPUs (AMD EPYC).", "r²SCAN+rVV10 single point of a slab in our DFT code, 2 runs (127 atoms): 248 to 469 s each on 60 vCPUs (AMD EPYC, Intel Xeon).", "r²SCAN+rVV10 single point of a slab in our DFT code, 3 runs (63 to 64 atoms): 93 to 130 s each on 16 vCPUs (AMD EPYC, Intel Xeon)."]}